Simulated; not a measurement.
{"formula": "GdSiTe3", "space_group": "R-3", "property": "band gap", "method": {"name": "HSE06, without phonons or spin–orbit coupling, but for the values that name the coupling", "program": "dft", "known_error": "In our tests on 150 semiconductors to which it gave 1 to 4 eV, HSE06 missed the measured gap by 0.3 eV on average, and was up to about 1 eV too narrow in ionic ones."}, "notes": ["Whether the gap is direct is judged in the zone of the magnetic cell, which is twice as large as the crystal's primitive cell and folds its bands.", "That is with the moments along c, and is only an estimate, since a magnet's band edges may be other states in the two methods.", "The remaining notes are on the crystal's structure and ground state.", "r²SCAN+rVV10 can choose the wrong magnetic order, or give one to a crystal that really has none."], "caution": "The crystal's structure or ground state is in some doubt; see the notes after the results.", "structure": {"cell": {"a": 7.305, "c": 21.78}, "sites": [["Gd", "6c", 0, 0, 0.1675], ["Si", "6c", 0, 0, 0.447], ["Te", "18f", 0.0028, 0.3294, 0.5891]], "relaxed_in": "r²SCAN+rVV10", "starting_structure": "a guess, made by putting other elements into another crystal's structure, and relaxing or resizing it with learned potentials"}, "values": {"band_gap_eV": 1.52, "gap_type": "indirect", "least_direct_gap_eV": 1.56, "band_gap_with_spin_orbit_eV": 1.32}, "ground_state": {"method": "r²SCAN+rVV10", "program": "dft", "energy_above_hull_meV_per_atom": 2, "band_gap_eV": 1.16, "band_gap_with_spin_orbit_eV": 0.96, "magnetic_order": "antiferromagnetic"}, "notes_on_the_results": {"notes": ["The gap with spin–orbit coupling is HSE06's, less the 0.20 eV that the coupling takes from the gap in r²SCAN+rVV10 on this structure.", "The remaining notes are on the crystal's structure and ground state.", "The ground state's band edges weren't searched for again with spin–orbit coupling, so its gap with that may be too wide."]}, "run_times": {"this_property": ["HSE06 single point with band energies (20 atoms, 18 k-points, bands at 7 k-points, spin-polarised): 2.0 min on 32 vCPUs (Intel Xeon).", "PBEsol+U single point (20 atoms, 4 k-points, spin-polarised): 16 s on 4 vCPUs (Intel Xeon).", "HSE06 single point (20 atoms, 18 k-points, spin-polarised): 55 s on 32 vCPUs (Intel Xeon).", "Together these used 95 vCPU-minutes."]}}